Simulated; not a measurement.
{"reaction": "AlH(CH3)2 + SiH2Cl2 → AlH(CH3)Cl + SiH2ClCH3", "what": "Exchange of ligands in the gas: CH3 on Al changes places with Cl on the Si of SiH2Cl2.", "about": "One reaction of two uncharged molecules in the gas. The first is a precursor for atomic layer or chemical vapour deposition, a fragment of one or the product of its earlier exchanges, and the other a co-reactant, etchant, by-product or radical that it may meet. Such reactions run where doses overlap, and are only analogues of those on a surface. The reaction was listed by rule, so the same pair may react faster in another way, and its molecules may never have been made. Each is taken as a monomer, though some, such as BH3 and many of Al's, dimerise. Formulas show which atoms are joined, and no multiple bonds.", "method": {"program": "PySCF 2.15.1, in Gaussian basis sets with density fitting. Elements beyond Kr have scalar-relativistic core potentials, and lighter ones no relativity.", "search": "The learned potential OrbMol-v2 searched each molecule's shapes, conformers and spins. It sought the path from random guesses with the bonds half made, and by drawing the free molecules together, and followed each saddle down on both sides. Isomers of one complex are taken to interconvert freely.", "structures": "The lowest few forms of each molecule and the lowest path's saddles were relaxed in ωB97X-D3(BJ), in def2-TZVP with def2-SVP on C and H. So were that path's intermediates, and the reactants' complex and the deepest one where the potential binds them by over 34 kJ/mol, in one whole spin. That functional also gave the harmonic vibrations (by finite differences), the dipoles, the Mayer bond orders and the Hirshfeld charges, whose free atoms are spherical, spin-restricted Hartree–Fock ones.", "energies": "Single points on those structures in def2-TZVPD, with no counterpoise correction. ωB97M-V is the main method, and each molecule has the spin that is lowest in it. Open shells are unrestricted, and so is a singlet saddle, pair's complex or molecule with a partly filled d shell, where ωB97X-D3(BJ) finds that lower. Those states were tested for stability only in that functional, from which the others start. The d⁰ molecules of Cr, Ru and Os were tested too, unless a doubt says otherwise, but are taken as open shells only where all four functionals prefer that by 8 kJ/mol or more, since exact exchange favours it. Other singlet molecules are restricted and untested. r²SCAN has no exact exchange, and usually puts barriers too low. Spin–orbit coupling is left out, but for the levels of free O, OH and halogen atoms, which are from separate first-order PBE0 runs in our DFT code.", "CCSD(T)": "On restricted Hartree–Fock orbitals with a frozen core, in def2-TZVPP, plus MP2's change on going to def2-QZVPP. It isn't extrapolated to a complete basis. Transition metals' outer s and p shells, and the d shells of Ga to Br and In to I, are correlated in these valence bases with no counterpoise correction, which overbinds their saddles and complexes (by up to 26 kJ/mol, or 39%, in a few tests in MP2).", "thermal_terms": "Ideal gases at 1 bar, of rigid rotors with unscaled harmonic vibrations, each in one conformer. The entropy of modes under about 100 cm⁻¹ is damped by Grimme's formula. All the methods share these terms.", "rates": "Transition-state theory from the free reactants over each saddle, with Eckart's tunnelling. That is in series with their meeting, as hard spheres 5 Å across, and with the products' parting, by detailed balance with such a meeting (or for a single product, with its falling apart at kT/h). They're forward rates, in the limit of high pressure, with any complex in a steady state. An error of 10 kJ/mol changes one eightfold at 300 °C. The shared entropies' error can be tenfold too, and isn't in the spread."}, "known_errors": ["Against measurements on small molecules, ωB97M-V missed three of our five marks. Its reaction enthalpies are off by 7 kJ/mol on average (8%) in 27 cases with no transition metal, which passed, and by 20 (24%) in 14 with one, which missed. Its 16 rates of abstraction are off threefold on average, which passed. Its 12 other rates are off twentyfold, and their changes between like cases by 106%, which missed. The worst are its only two of transition metals: Ti(NMe2)4 with NH3 is ten million times too slow, for no known reason, and Fe(CO)4 with H2, which changes spin, 20,000 times too fast. Its 20 activation energies are off by 7 kJ/mol (42%), which missed. In that order CCSD(T), which lacks that Ti case, is off by 6%, 16%, elevenfold, eightfold and 21%. Four more cases have no calculated rate. Nearly all the rates are of silanes and germanes, and none is of Mo, W, Ru, Rh or Ir, nor of an exchange between centres, a silylation, an addition to an oxo or a transfer of O.", "In 47 random cases with a rate, most of them small, a separate search from other random starts gave one over ten times higher in 1 (2%), by 300,000 times, and over ten times lower in 2.", "DFT refines only the potential's lowest saddle for a stage, unless that fails. "], "molecules": {"AlH(CH3)2": {"spin": "singlet", "reacting_bonds": ["Al–C 1.95 Å, order 1.06"], "charges_e": ["Al +0.55"], "dipole_D": 0.75, "symmetry_number": 2}, "SiH2Cl2": {"spin": "singlet", "reacting_bonds": ["Si–Cl 2.04 Å, order 1.18"], "charges_e": ["Si +0.35"], "dipole_D": 1.23, "symmetry_number": 2}, "AlH(CH3)Cl": {"spin": "singlet", "reacting_bonds": ["Al–Cl 2.10 Å, order 1.16"], "charges_e": ["Al +0.55"], "dipole_D": 1.95, "symmetry_number": 1}, "SiH2ClCH3": {"spin": "singlet", "reacting_bonds": ["Si–C 1.86 Å, order 1.13"], "charges_e": ["Si +0.35"], "dipole_D": 1.95, "symmetry_number": 1}}, "reaction_enthalpy_at_298_K_kJ_mol": {"ωB97M-V": -81.9, "PW6B95-D3(BJ)": -81.9, "PBE0-D3(BJ)": -82.2, "r²SCAN-D4": -83.3, "CCSD(T)": -83.5, "range": "1.6 kJ/mol, 2% of their mean size", "signs": "agree"}, "of_which_zero_point_kJ_mol": 4.0, "reaction_entropy_at_298_K_J_mol_K": 1.3, "ωB97M-V_reaction_free_energy_at_1_bar_kJ_mol": {"100 °C": -82.6, "200 °C": -83.2, "300 °C": -83.7, "400 °C": -84.3}, "paths": [{"whole_spin": "singlet", "tries": 128, "path": "The lowest found. A lower one may exist.", "stages": [{"saddle_between": "the reactants' complex and the products' complex, by descents on the potential, whose saddle is like this one", "imaginary_mode_cm-1": "173i", "enthalpy_over_the_free_reactants_at_298_K_kJ_mol": {"ωB97M-V": 61.5, "PW6B95-D3(BJ)": 52.7, "PBE0-D3(BJ)": 51.1, "r²SCAN-D4": 53.9, "CCSD(T)": 70.6, "range": "19.5 kJ/mol, 34% of their mean size", "signs": "agree"}, "of_which_zero_point_kJ_mol": 9.5, "entropy_at_298_K_J_mol_K": -191.4, "parting": ["Al–C 2.13 Å, order 0.51", "Si–Cl 2.34 Å, order 0.62"], "forming": ["Al–Cl 2.24 Å, order 0.69", "Si–C 2.13 Å, order 0.69"], "other_bonds_between_the_two": ["Al–Si 2.81 Å, order 0.16"], "charge_on_the_first_reactants_atoms_e": 0.08, "structure_Å": "Al 0.00 0.00 0.00; C 1.82 -0.53 0.41; H 1.92 -1.06 1.38; H 2.50 0.34 0.45; H 2.20 -1.21 -0.37; C -0.81 1.34 1.44; H -0.87 1.87 2.40; H 0.03 1.90 0.95; H -1.74 1.56 0.89; H -0.51 0.60 -1.37; Cl -0.49 -2.28 3.60; Si -0.77 -0.39 2.67; H 0.48 0.16 3.25; H -2.07 0.01 3.23; Cl -1.39 -1.59 0.76"}], "lowest_complexes_found": [{"what": "the products' complex", "enthalpy_over_the_free_reactants_at_298_K_kJ_mol": {"ωB97M-V": -123.8, "PW6B95-D3(BJ)": -125.8, "PBE0-D3(BJ)": -125.5, "r²SCAN-D4": -124.7, "range": "2.0 kJ/mol, 2% of their mean size", "signs": "agree"}, "entropy_at_298_K_J_mol_K": -162.2, "parting": ["Al–C 3.76 Å, order 0.00", "Si–Cl 3.53 Å, order 0.04"], "forming": ["Al–Cl 2.14 Å, order 1.03", "Si–C 1.85 Å, order 1.16"], "other_bonds_between_the_two": ["Al–Cl 2.49 Å, order 0.37"], "charge_on_the_first_reactants_atoms_e": 0.0}]}], "rates": {"°C": [100, 200, 300, 400], "log10_rate_constant_cm3_per_molecule_and_s": {"ωB97M-V": [-25.0, -22.9, -21.5, -20.5], "PW6B95-D3(BJ)": [-23.7, -21.9, -20.7, -19.8], "PBE0-D3(BJ)": [-23.5, -21.8, -20.6, -19.7], "r²SCAN-D4": [-23.9, -22.1, -20.8, -19.9], "CCSD(T)": [-26.3, -23.9, -22.4, -21.2], "range": [2.8, 2.1, 1.8, 1.5]}, "ωB97M-V_log10_chance_per_collision": [-15.5, -13.5, -12.2, -11.2], "ωB97M-V_limited_at_300_°C_by": "a saddle", "ωB97M-V_tunnelling_factor_at_the_highest_saddle": [1.0, 1.0, 1.0, 1.0]}, "run_times": ["search over shapes, conformers and spins, with the learned potential OrbMol-v2, 4 runs (5 to 10 atoms): 13 to 19 s each on 4 vCPUs (AMD EPYC, Intel Xeon).", "ωB97X-D3(BJ) relaxations and vibrations, and single points in four functionals, in PySCF, 4 runs (5 to 10 atoms): 58 to 106 s each on 4 vCPUs (AMD EPYC).", "search for a reaction's path, with the learned potential OrbMol-v2, 2 runs (15 atoms): 318 to 376 s each on 16 vCPUs (AMD EPYC).", "ωB97X-D3(BJ) saddle search and vibrations, and single points in four functionals, in PySCF (15 atoms): 614 s on 8 vCPUs (AMD EPYC).", "ωB97X-D3(BJ) relaxation of a complex, its vibrations, and single points in four functionals, in PySCF (15 atoms): 687 s on 8 vCPUs (AMD EPYC).", "CCSD(T) in a triple-zeta basis, and MP2 in that and a quadruple-zeta one, in PySCF (15 atoms): 1,114 s on 16 vCPUs (AMD EPYC).", "CCSD(T) in a triple-zeta basis, and MP2 in that and a quadruple-zeta one, in PySCF, 4 runs (5 to 10 atoms): 56 to 158 s each on 4 vCPUs (AMD EPYC)."]}